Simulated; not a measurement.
{"material": "Pm-3m TiTc(111) on C2/m As₂Te₃(001)", "family": "metals on semiconductors and insulators", "design": {"substrate": "As2Te3", "film": "TiTc", "fit": 1}, "method": "One abrupt interface between two stoichiometric slabs in vacuum, at 0 K, with the film strained to the substrate. Indices are on the axes of each space group's standard setting. Each crystal was relaxed beforehand in r²SCAN+rVV10 in VASP. The learned potential PET-MAD ranked its faces and endings, and with D3 chose the arrangement, and but for magnetic metals and some other magnets set the film's thinning and inner displacements and each slab's far face, which DFT holds as they are. r²SCAN+rVV10 in our DFT code (PAW, 480 eV, dipole correction) relaxed up to 6 Å on each side of the interface, and the same atoms of each slab alone, for up to three pairs of endings. The values are those of the pair with the highest work of separation less the cost of its two cuts, which is the potential's less what the bare slabs gain in DFT. Band edges are those of the unstrained bulk crystals in HSE06, plus any spin–orbit shift from r²SCAN in VASP, lined up by the atoms' potentials in each slab's middle, and followed to the interface along any field there.", "check_against_measurements": {"summary": "The barriers were compared with published measurements on 249 pairs, whatever face was measured and with a pair's two barriers related by its measured gap, and were 0.45 eV off for electrons and 0.53 for holes (root mean square), with the largest misses on wide gaps. Their differences between two substrates under one metal beat predicting none, though for electrons only narrowly without the gaps of over 5 eV, but those between two metals on one substrate didn't: they were 0.44 eV off against 0.38, though 70% of those measured at 0.2 eV or more had the right sign. The works were compared with those of 62 pairs, mostly from liquid drops on ceramics or glass and then raised by 28% (the median by which the solid metals' calculated surface energies exceed their liquids' measured surface tensions), and were 0.76 J/m² too high on average, most of all on nitrides, SiC and diamond, and their differences were worse than predicting none (1.04 against 0.54 J/m²). The dipole is unchecked. Where two metals' barriers were calculated to differ by 0.65 eV or more, the measured difference was typically a third of that, so a ranking of metals is the calculation's, and may not hold in real contacts. The 25 electron barriers that were calculated at 0.6 eV or less, with 1.5 eV or more for holes, were 0.5 eV too low on average. About a fifth of the library was added after this comparison: most of its magnets, ordered alloys and semimetals, every crystal of over 24 atoms, and those with Pr, Nd or a noble gas. Eleven electron barriers with those metals, seven of them Cr's, were then 0.77 eV off, or 0.43 without Cr on BN, which was 2.2 eV too low. Three more were stopped unfinished.", "properties": {"electron barrier": {"bar": "missed, with an error in a change of substrate of 0.63 eV, against a bar of 0.40 and 1.31 for predicting no change", "least_change_taken_as_resolved": "0.65 eV"}, "hole barrier": {"bar": "missed, with an error in a change of substrate of 0.80 eV, against a bar of 0.40 and 1.71 for predicting no change", "least_change_taken_as_resolved": "0.8 eV"}}, "failed": {"a barrier's change between two metals on one substrate": "an error of 0.44 eV, against a bar of 0.40 and 0.38 for predicting no change", "work of separation": "an error in a change of 1.04 J/m², against a bar of 0.45 and 0.54 for predicting no change"}}, "known_limit": "Against measurements of liquid metals on crystals with a gap, this method's works of separation did worse than predicting no change. They are those of ideal, clean faces, and can be many times the measured ones, above all on diamond, SiC and nitrides. Our DFT code often warns that a k-mesh, which is shifted off Γ, lacks the crystal's symmetry. For 107 bulk crystals with that warning, the HSE06 gaps were within 0.1 eV of VASP's. Its effect on the slabs is untested.", "warnings": ["Spin–orbit coupling may close or invert As₂Te₃'s gap, which these edges don't allow for, so they may be out by a few tenths of an eV.", "Nothing tests how far the two crystals would react in time, or whether this interface could be grown. Other faces, endings or oxygen contents can give very different values."], "caution": "Some of these results are doubtful; see the notes after them.", "substrate": {"formula": "As2Te3", "space_group": "C2/m", "lattice_lengths_A": [14.653, 4.022, 10.022], "face": "(001)", "cells_in_the_ending": 1, "outer_planes_before_relaxing": "As, Te at 1.0 Å, Te at 1.5 Å, As at 3.0 Å", "on_the_relaxed_bare_face": "each element's outermost atom lies at a depth of 0.0 Å for As and 0.8 Å for Te", "hse06_gap_eV": 0.67, "r2scan_rvv10_gap_without_spin_orbit_coupling_eV": 0.57, "spin_orbit_coupling_included": true, "bare_ionisation_energy_eV": 4.89, "bare_electron_affinity_eV": 4.23}, "film": {"formula": "TiTc", "space_group": "Pm-3m", "lattice_lengths_A": [3.088, 3.088, 3.088], "face": "(111)", "cells_in_the_ending": 1, "outer_planes_before_relaxing": "Tc, Ti at 0.9 Å, Tc at 1.8 Å, Ti at 2.7 Å", "on_the_relaxed_bare_face": "each element's outermost atom lies at a depth of 0.0 Å for Tc and 0.7 Å for Ti", "note": "The lattice lengths are the unstrained crystal's, and the bare levels the strained film's.", "bare_work_function_eV": 4.28}, "fit": "7 cells of TiTc(111) on 4 of As₂Te₃(001), with [1-21] along [1-10], in 117.9 Å² and 218 atoms; the film is strained by +2.6% and −0.6% in the plane and −1.1% along its normal", "values": {"electron_barrier_eV": 0.07, "hole_barrier_eV": 0.6, "work_of_separation_J_per_m2": 3.55, "shortest_distance_across_A": 2.38, "interface_dipole_eV": -0.01}, "standard_errors": {"electron_barrier_eV": 0.2, "hole_barrier_eV": 0.2, "interface_dipole_eV": 0.2}, "definitions": {"electron_barrier_eV": "The substrate's conduction edge less the Fermi level.", "hole_barrier_eV": "The Fermi level less the substrate's valence edge.", "work_of_separation_J_per_m2": "The energy to part the interface into two relaxed slabs, with the film still strained.", "shortest_distance_across_A": "The shortest distance between an atom of the substrate and one of the film.", "interface_dipole_eV": "How far joining raises the film's levels against the substrate's, from where a common vacuum level puts them.", "standard_errors": "Rough allowances for tied endings, a field in a slab, charge in r²SCAN's bands or a semimetal's gap on the k-mesh. They aren't statistical, and leave out the method's own error."}, "search": ["the learned potential PET-MAD, with D3's dispersion, relaxed 32 placings of 2 pairs of endings, and has a work of separation of 3.71 J/m² for this one", "As₂Te₃ ends, before relaxing and in one cell of its face, in As, Te at 1.0 Å, Te at 1.5 Å, As at 3.0 Å", "TiTc ends, before relaxing and in one cell of its face, in Tc, Ti at 0.9 Å, Tc at 1.8 Å, Ti at 2.7 Å"], "other_endings": ["in the same DFT with TiTc ending in Ti, Tc at 0.9 Å, Ti at 1.8 Å, Tc at 2.7 Å, which ranks 0.48 J/m² behind: electron barrier 0.05 eV, hole barrier 0.62 eV, dipole −0.48 eV and work of separation 3.18 J/m², with a bare work function of 3.80 eV for TiTc and Ti–As nearest across (its joined cell's furthest atom, of Te, moved 1.77 Å; less sure, for charge in r²SCAN's own bands, a rearranged joined cell and the start of a reaction or of mixing)"], "bonding": "shortest distance across 2.38 Å (Tc–As, the film's atom first); contacts within 1.17 times their covalent radii and 0.7 Å of both atoms' shortest: Tc–As 14.4 per nm² at 2.38–2.71 Å, Tc–Te 16.1 per nm² at 2.59–3.06 Å, Ti–Te 6.8 per nm² at 2.65–3.07 Å, Ti–As 7.6 per nm² at 2.78–3.03 Å", "structure": {"cell_A": [[2.011, 7.327, 0.0], [-14.076, 7.327, 0.0], [0.0, 0.0, 56.0]], "symbols": "As Te Te As Te Te As Te Te As As Te Te As Te Te As Te Te As As Te Te As Te Te As Te Te As As Te Te As Te Te As Te Te As As Te Te As Te Te As Te Te As As Te Te As Te Te As Te Te As As Te Te As Te Te As Te Te As As Te Te As Te Te As Te Te As As Te Te As Te Te As Te Te As As Te Te As Te Te As Te Te As As Te Te As Te Te As Te Te As As Te Te As Te Te As Te Te As Ti Tc Ti Tc Ti Tc Ti Tc Ti Tc Ti Tc Ti Tc Ti Tc Ti Tc Ti Tc Ti Tc Ti Tc Ti Tc Ti Tc Ti Tc Ti Tc Ti Tc Ti Tc Ti Tc Ti Tc Ti Tc Ti Tc Ti Tc Ti Tc Ti Tc Ti Tc Ti Tc Ti Tc Ti Tc Ti Tc Ti Tc Ti Tc Ti Tc Ti Tc Ti Tc Ti Tc Ti Tc Ti Tc Ti Tc Ti Tc Ti Tc Ti Tc Ti Tc Ti Tc Ti Tc Ti Tc Ti Tc Ti Tc Ti Tc", "substrate_atoms": 120, "positions_from_the_learned_potential_A": [[-10.04, 6.98, 7.5], [-10.05, 9.43, 8.34], [-10.04, 13.23, 8.93], [-8.05, 8.63, 10.31], [-8.04, 11.13, 11.41], [-10.06, 7.62, 12.07], [-10.05, 10.15, 13.16], [-10.05, 12.77, 14.62], [-8.04, 9.25, 15.09], [-8.04, 11.68, 16.12], [-10.05, 7.87, 17.37], [-10.05, 10.3, 18.4], [-12.06, 6.78, 18.87], [-8.04, 9.4, 20.33], [-8.04, 11.93, 21.42], [-10.05, 8.43, 22.07], [-10.05, 10.96, 23.15], [-10.05, 13.58, 24.61], [-8.04, 10.06, 25.08], [-8.04, 12.49, 26.11], [-10.05, 8.68, 27.36], [-10.05, 11.11, 28.39], [-8.04, 7.59, 28.86], [-8.04, 10.21, 30.32], [-9.99, 5.38, 31.29], [-10.03, 9.18, 32.1], [-9.1, 10.59, 34.35], [-9.47, 13.23, 34.42], [-6.61, 10.77, 36.39], [-9.97, 7.22, 36.6], [-6.02, 6.98, 7.5], [-6.03, 9.43, 8.34], [-8.03, 5.91, 8.93], [-4.03, 8.63, 10.31], [-6.03, 3.81, 11.41], [-6.03, 7.62, 12.07], [-6.03, 10.15, 13.16], [-8.04, 5.44, 14.62], [-4.02, 9.25, 15.09], [-6.03, 4.35, 16.12], [-6.03, 7.87, 17.37], [-6.03, 10.3, 18.4], [-8.04, 6.78, 18.87], [-4.02, 9.4, 20.33], [-6.03, 4.61, 21.42], [-6.03, 8.43, 22.07], [-6.03, 10.96, 23.15], [-8.04, 6.25, 24.61], [-4.02, 10.06, 25.08], [-6.03, 5.16, 26.11], [-6.03, 8.68, 27.36], [-6.03, 11.11, 28.39], [-4.02, 7.59, 28.86], [-4.02, 10.21, 30.32], [-6.0, 5.41, 31.5], [-6.05, 9.26, 32.13], [-6.88, 11.5, 33.36], [-7.27, 7.81, 35.46], [-5.4, 3.14, 35.52], [-5.4, 6.08, 36.72], [-12.05, 14.3, 7.5], [0.0, 2.1, 8.34], [0.01, 5.91, 8.93], [-12.07, 8.63, 10.31], [-12.06, 11.13, 11.41], [-0.0, 0.3, 12.07], [-0.0, 2.82, 13.16], [-0.0, 5.44, 14.62], [-12.06, 9.25, 15.09], [-12.06, 11.68, 16.12], [-0.0, 0.54, 17.37], [-0.0, 2.98, 18.4], [0.0, 6.78, 18.87], [-12.06, 9.4, 20.33], [-12.06, 11.93, 21.42], [-0.0, 1.1, 22.07], [-0.0, 3.63, 23.15], [-0.0, 6.25, 24.61], [-12.06, 10.06, 25.08], [-12.06, 12.49, 26.11], [-0.0, 1.35, 27.36], [-0.0, 3.79, 28.39], [-12.06, 7.59, 28.86], [-12.06, 10.21, 30.32], [-12.09, 12.7, 31.54], [-0.04, 1.94, 32.06], [0.03, 4.48, 32.99], [1.33, 6.84, 35.46], [-12.78, 8.86, 35.44], [-11.11, 11.38, 36.64], [-2.0, 6.98, 7.5], [-4.02, 2.1, 8.34], [-4.01, 5.91, 8.93], [-2.01, 1.3, 10.31], [-2.01, 3.81, 11.41], [-2.01, 7.62, 12.07], [-4.02, 2.82, 13.16], [-4.02, 5.44, 14.62], [-2.01, 1.92, 15.09], [-2.01, 4.35, 16.12], [-2.01, 7.87, 17.37], [-4.02, 2.98, 18.4], [-4.02, 6.78, 18.87], [-2.01, 2.07, 20.33], [-2.01, 4.61, 21.42], [-2.01, 8.43, 22.07], [-4.02, 3.63, 23.15], [-4.02, 6.25, 24.61], [-2.01, 2.73, 25.08], [-2.01, 5.16, 26.11], [-2.01, 8.68, 27.36], [-4.02, 3.79, 28.39], [0.0, 7.59, 28.86], [-2.01, 2.88, 30.32], [-1.95, 5.49, 31.46], [-1.96, 9.34, 32.11], [-3.99, 4.58, 32.95], [-2.74, 7.77, 35.45], [-1.97, 2.64, 35.69], [-1.23, 5.3, 36.72], [-7.49, 7.99, 48.5], [-4.98, 8.69, 47.71], [-6.79, 10.43, 46.93], [-7.45, 7.99, 46.07], [-4.96, 8.69, 45.14], [-6.77, 10.43, 44.3], [-7.42, 7.99, 43.43], [-4.94, 8.69, 42.54], [-6.75, 10.45, 41.67], [-7.42, 8.02, 40.79], [-4.91, 8.71, 39.88], [-6.74, 10.47, 38.98], [-7.35, 8.08, 38.2], [-4.94, 8.64, 37.09], [-6.34, 3.81, 48.5], [-3.83, 4.5, 47.71], [-5.64, 6.24, 46.93], [-6.3, 3.8, 46.07], [-3.81, 4.5, 45.14], [-5.62, 6.24, 44.3], [-6.28, 3.8, 43.43], [-3.79, 4.5, 42.54], [-5.6, 6.25, 41.7], [-6.27, 3.81, 40.77], [-3.75, 4.49, 39.92], [-5.55, 6.27, 39.1], [-6.18, 3.77, 38.17], [-3.63, 4.38, 37.19], [-2.03, 2.76, 48.5], [0.47, 3.45, 47.71], [-1.33, 5.2, 46.93], [-2.0, 2.75, 46.07], [0.5, 3.45, 45.14], [-1.31, 5.2, 44.3], [-1.97, 2.76, 43.43], [0.52, 3.46, 42.54], [-1.28, 5.2, 41.71], [-1.94, 2.75, 40.83], [0.57, 3.44, 39.89], [-1.25, 5.2, 39.1], [-1.9, 2.7, 38.33], [0.47, 3.42, 37.15], [-3.18, 6.95, 48.5], [-0.67, 7.64, 47.71], [-2.48, 9.38, 46.93], [-3.14, 6.94, 46.07], [-0.65, 7.64, 45.14], [-2.46, 9.38, 44.3], [-3.12, 6.94, 43.43], [-0.63, 7.64, 42.54], [-2.44, 9.38, 41.63], [-3.1, 6.95, 40.79], [-0.6, 7.62, 39.92], [-2.41, 9.38, 39.0], [-3.07, 6.98, 38.13], [-0.59, 7.69, 37.16], [-11.8, 9.04, 48.5], [-9.29, 9.73, 47.71], [-11.1, 11.48, 46.93], [-11.76, 9.03, 46.07], [-9.26, 9.73, 45.14], [-11.08, 11.48, 44.3], [-11.73, 9.04, 43.43], [-9.24, 9.74, 42.54], [-11.05, 11.48, 41.68], [-11.71, 9.04, 40.75], [-9.22, 9.75, 39.89], [-11.01, 11.47, 39.02], [-11.73, 9.01, 38.08], [-9.14, 9.67, 36.85], [1.13, 5.9, 48.5], [-12.45, 6.59, 47.71], [-0.19, 1.01, 46.93], [1.16, 5.89, 46.07], [-12.42, 6.59, 45.14], [-0.16, 1.01, 44.3], [1.19, 5.9, 43.43], [-12.4, 6.6, 42.54], [-0.13, 1.0, 41.62], [1.23, 5.88, 40.77], [-12.4, 6.6, 39.88], [-0.09, 0.98, 38.96], [1.21, 5.92, 38.11], [-12.42, 6.53, 37.02], [-8.64, 12.18, 48.5], [-8.14, 5.55, 47.71], [-9.95, 7.29, 46.93], [-8.6, 12.17, 46.07], [-8.12, 5.55, 45.14], [-9.93, 7.29, 44.3], [-8.57, 12.18, 43.43], [-8.1, 5.55, 42.54], [-9.92, 7.3, 41.67], [-8.57, 12.19, 40.73], [-8.07, 5.58, 39.9], [-9.91, 7.33, 39.01], [-8.57, 12.19, 38.06], [-7.95, 5.8, 37.26]], "relaxed_positions_A": [[-10.04, 6.98, 7.5], [-10.05, 9.43, 8.34], [-10.04, 13.23, 8.93], [-8.05, 8.63, 10.31], [-8.04, 11.13, 11.41], [-10.06, 7.62, 12.07], [-10.05, 10.15, 13.16], [-10.05, 12.77, 14.62], [-8.04, 9.25, 15.09], [-8.04, 11.68, 16.12], [-10.05, 7.87, 17.37], [-10.05, 10.3, 18.4], [-12.06, 6.78, 18.87], [-8.04, 9.4, 20.33], [-8.04, 11.93, 21.42], [-10.05, 8.43, 22.07], [-10.05, 10.96, 23.15], [-10.05, 13.58, 24.61], [-8.04, 10.06, 25.08], [-8.04, 12.49, 26.11], [-10.05, 8.68, 27.36], [-10.05, 11.11, 28.39], [-8.04, 7.59, 28.86], [-8.04, 10.21, 30.32], [-10.07, 5.39, 31.32], [-10.02, 9.18, 32.07], [-9.08, 10.64, 34.34], [-9.55, 13.24, 34.37], [-6.66, 10.74, 36.41], [-9.99, 7.19, 36.63], [-6.02, 6.98, 7.5], [-6.03, 9.43, 8.34], [-8.03, 5.91, 8.93], [-4.03, 8.63, 10.31], [-6.03, 3.81, 11.41], [-6.03, 7.62, 12.07], [-6.03, 10.15, 13.16], [-8.04, 5.44, 14.62], [-4.02, 9.25, 15.09], [-6.03, 4.35, 16.12], [-6.03, 7.87, 17.37], [-6.03, 10.3, 18.4], [-8.04, 6.78, 18.87], [-4.02, 9.4, 20.33], [-6.03, 4.61, 21.42], [-6.03, 8.43, 22.07], [-6.03, 10.96, 23.15], [-8.04, 6.25, 24.61], [-4.02, 10.06, 25.08], [-6.03, 5.16, 26.11], [-6.03, 8.68, 27.36], [-6.03, 11.11, 28.39], [-4.02, 7.59, 28.86], [-4.02, 10.21, 30.32], [-6.02, 5.38, 31.52], [-6.08, 9.25, 32.08], [-6.85, 11.51, 33.33], [-7.34, 7.81, 35.44], [-5.44, 3.16, 35.56], [-5.39, 6.09, 36.69], [-12.05, 14.3, 7.5], [0.0, 2.1, 8.34], [0.01, 5.91, 8.93], [-12.07, 8.63, 10.31], [-12.06, 11.13, 11.41], [-0.0, 0.3, 12.07], [0.0, 2.82, 13.16], [0.0, 5.44, 14.62], [-12.06, 9.25, 15.09], [-12.06, 11.68, 16.12], [0.0, 0.54, 17.37], [0.0, 2.98, 18.4], [0.0, 6.78, 18.87], [-12.06, 9.4, 20.33], [-12.06, 11.93, 21.42], [0.0, 1.1, 22.07], [0.0, 3.63, 23.15], [0.0, 6.25, 24.61], [-12.06, 10.06, 25.08], [-12.06, 12.49, 26.11], [0.0, 1.35, 27.36], [0.0, 3.79, 28.39], [-12.06, 7.59, 28.86], [-12.06, 10.21, 30.32], [-12.07, 12.68, 31.51], [-0.0, 1.95, 32.05], [0.05, 4.47, 33.0], [1.31, 6.85, 35.47], [-12.71, 8.88, 35.48], [-11.1, 11.41, 36.63], [-2.0, 6.98, 7.5], [-4.02, 2.1, 8.34], [-4.01, 5.91, 8.93], [-2.01, 1.3, 10.31], [-2.01, 3.81, 11.41], [-2.01, 7.62, 12.07], [-4.02, 2.82, 13.16], [-4.02, 5.44, 14.62], [-2.01, 1.92, 15.09], [-2.01, 4.35, 16.12], [-2.01, 7.87, 17.37], [-4.02, 2.98, 18.4], [-4.02, 6.78, 18.87], [-2.01, 2.07, 20.33], [-2.01, 4.61, 21.42], [-2.01, 8.43, 22.07], [-4.02, 3.63, 23.15], [-4.02, 6.25, 24.61], [-2.01, 2.73, 25.08], [-2.01, 5.16, 26.11], [-2.01, 8.68, 27.36], [-4.02, 3.79, 28.39], [0.0, 7.59, 28.86], [-2.01, 2.88, 30.32], [-1.97, 5.43, 31.45], [-1.97, 9.32, 32.1], [-4.02, 4.53, 32.98], [-2.74, 7.74, 35.48], [-1.97, 2.64, 35.71], [-1.22, 5.28, 36.67], [-7.48, 8.0, 48.48], [-4.98, 8.69, 47.68], [-6.78, 10.44, 46.9], [-7.45, 7.99, 46.04], [-4.95, 8.69, 45.12], [-6.76, 10.44, 44.27], [-7.42, 8.0, 43.4], [-4.93, 8.69, 42.52], [-6.74, 10.45, 41.65], [-7.4, 8.02, 40.77], [-4.88, 8.71, 39.86], [-6.71, 10.47, 38.99], [-7.35, 8.07, 38.21], [-4.92, 8.65, 37.12], [-6.33, 3.81, 48.48], [-3.83, 4.51, 47.68], [-5.63, 6.25, 46.9], [-6.3, 3.81, 46.04], [-3.8, 4.51, 45.12], [-5.61, 6.25, 44.27], [-6.27, 3.81, 43.4], [-3.78, 4.51, 42.52], [-5.59, 6.26, 41.68], [-6.26, 3.81, 40.75], [-3.75, 4.49, 39.9], [-5.54, 6.26, 39.07], [-6.2, 3.83, 38.19], [-3.63, 4.39, 37.2], [-2.02, 2.77, 48.48], [0.48, 3.46, 47.68], [-1.33, 5.2, 46.9], [-1.99, 2.76, 46.04], [0.51, 3.46, 45.12], [-1.3, 5.2, 44.27], [-1.96, 2.76, 43.4], [0.53, 3.46, 42.52], [-1.26, 5.21, 41.69], [-1.93, 2.75, 40.82], [0.59, 3.44, 39.88], [-1.24, 5.19, 39.07], [-1.9, 2.69, 38.36], [0.48, 3.42, 37.16], [-3.17, 6.95, 48.48], [-0.67, 7.65, 47.68], [-2.48, 9.39, 46.9], [-3.14, 6.95, 46.04], [-0.64, 7.65, 45.12], [-2.45, 9.39, 44.27], [-3.11, 6.95, 43.4], [-0.62, 7.65, 42.52], [-2.44, 9.38, 41.63], [-3.1, 6.94, 40.77], [-0.59, 7.62, 39.91], [-2.41, 9.38, 38.99], [-3.04, 6.94, 38.16], [-0.59, 7.68, 37.22], [-11.79, 9.05, 48.48], [-9.28, 9.74, 47.68], [-11.09, 11.48, 46.9], [-11.75, 9.04, 46.04], [-9.26, 9.74, 45.12], [-11.07, 11.48, 44.27], [-11.73, 9.04, 43.4], [-9.24, 9.74, 42.52], [-11.04, 11.49, 41.66], [-11.7, 9.04, 40.73], [-9.21, 9.76, 39.89], [-11.01, 11.47, 39.01], [-11.68, 9.02, 38.11], [-9.16, 9.67, 36.86], [1.14, 5.91, 48.48], [-12.44, 6.6, 47.68], [-0.18, 1.02, 46.9], [1.17, 5.9, 46.04], [-12.42, 6.6, 45.12], [-0.15, 1.02, 44.27], [1.2, 5.9, 43.4], [-12.4, 6.6, 42.52], [-0.11, 1.0, 41.62], [1.23, 5.88, 40.75], [-12.4, 6.6, 39.86], [-0.08, 0.98, 38.95], [1.21, 5.9, 38.12], [-12.41, 6.55, 37.02], [-8.63, 12.19, 48.48], [-8.14, 5.55, 47.68], [-9.94, 7.3, 46.9], [-8.59, 12.18, 46.04], [-8.11, 5.55, 45.12], [-9.92, 7.3, 44.27], [-8.57, 12.18, 43.4], [-8.09, 5.55, 42.52], [-9.91, 7.3, 41.65], [-8.55, 12.18, 40.71], [-8.06, 5.59, 39.9], [-9.88, 7.33, 39.02], [-8.56, 12.21, 38.08], [-7.96, 5.78, 37.22]], "largest_force_eV_per_A": 0.05}, "notes_on_the_results": {"warnings": ["The Fermi level has reached r²SCAN's own conduction band, whose carriers hold it back, so the barriers are less sure. The edges are read just behind the relaxed atoms.", "The joined cell has rearranged, moving an atom of As in As₂Te₃ by 2.2 Å, and another search could end elsewhere.", "The crystals have begun to react or mix, and the values include that. These atoms have lost at least half of their shortest bonds to their own crystal, and are bonded to the other: 1 Te of As₂Te₃ (from As to Ti)."]}, "run_times": ["structure search with the learned potential PET-MAD and D3 (218 atoms): 638 s on 16 vCPUs (AMD EPYC).", "r²SCAN+rVV10 potentials and edges of a bulk crystal in our DFT code (10 atoms): 6 s on 16 vCPUs (AMD EPYC).", "HSE06 band edges of a bulk crystal in our DFT code (10 atoms): 19 s on 16 vCPUs (AMD EPYC).", "r²SCAN+rVV10 relaxation of a slab in our DFT code, 5 runs (98 to 218 atoms): 219 to 3,337 s each on 16 vCPUs (AMD EPYC, Intel Xeon).", "r²SCAN+rVV10 single point of a slab in our DFT code, 2 runs (218 atoms): 472 to 533 s each on 60 vCPUs (Intel Xeon).", "r²SCAN+rVV10 single point of a slab in our DFT code, 3 runs (98 to 120 atoms): 89 to 322 s each on 16 vCPUs (AMD EPYC, Intel Xeon)."]}